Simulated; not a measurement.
{"formula": "K3GdSb2O6", "space_group": "P-3m1", "property": "magnetic ground state among collinear orders", "method": {"name": "r²SCAN", "program": "dft", "known_error": "On compounds whose moments are Gd's in our tests, it told rightly whether a magnet has a net moment or is an antiferromagnet in 74 of 88, and gave a net moment to 14 of the 68 antiferromagnets. Its competing phases and elements may have used any of our builds. Put on one zero, their energies agreed within 0.13 meV per atom in nine of ten, but about one magnetic run in fifty ended in another state."}, "notes": ["The moments are spins alone, and a site's is that within a sphere whose radius is about 0.4 of its atom's shortest bond.", "The values with spin–orbit coupling rest on a further run, with no atom moved and the spins started along c. All the others leave it out.", "The gap in r²SCAN is typically 20 to 30% too narrow, by our tests."], "caution": "Some of these results are doubtful; see the notes after them.", "values": {"magnetic_order": "ferromagnetic", "kind_of_order_is_decided_in_this_method": false, "net_moment_μB_per_formula_unit": 7.0, "magnetisation_T": 0.36, "site_moments_μB": {"Gd": 6.85}, "with_spin_orbit": {"sizes_of_spin_moments_μB": {"Gd": 6.83}, "net_spin_moment_μB_per_formula_unit": 6.97}, "without_it_on_the_same_k_points": {"sizes_of_spin_moments_μB": {"Gd": 6.85}, "net_spin_moment_μB_per_formula_unit": 7.0}, "list_of_orders": [{"order": "spins opposed in 2/3 of the Gd–Gd pairs at 6.09 Å and none at 7.11 Å", "energy_meV_per_magnetic_atom": -0.1}, {"order": "spins opposed in 2/3 of the Gd–Gd pairs at 6.09 Å and all at 7.11 Å", "energy_meV_per_magnetic_atom": -0.1}, {"order": "spins opposed in none of the Gd–Gd pairs at 6.09 Å and all at 7.11 Å", "energy_meV_per_magnetic_atom": 0.0}, {"order": "parallel spins", "energy_meV_per_magnetic_atom": 0}]}, "structure": {"cell": {"a": 6.089, "c": 7.113}, "sites": [["K", "1a", 0, 0, 0], ["K", "2d", "1/3", "2/3", 0.3563], ["Gd", "1b", 0, 0, 0.5], ["Sb", "2d", "1/3", "2/3", 0.8266], ["O", "6i", 0.1738, 0.8262, 0.6929]], "relaxed_in": "r²SCAN", "starting_structure": "a guess, made by putting other elements into another crystal's structure, and relaxing or resizing it with learned potentials"}, "ground_state": {"method": "r²SCAN", "program": "dft", "energy_above_hull_meV_per_atom": 0}, "notes_on_the_results": {"notes": ["By their coarse meshes of k-points, the list's energies can be several meV off.", "The lowest orders that were compared lie within 1 meV per magnetic atom of each other, so in this method the crystal would order only below about 10 K, if at all, unless other pairs of spins couple more strongly.", "The magnetic order is undecided, since the lowest states are too close to rank with confidence. One of them has opposed spins and no net moment, and the values are for another.", "No state is clearly lower than this one, of those found from four collinear starts. The list's distances and energies, per Gd, are from rougher runs with fewer k-points, on the structure relaxed from parallel spins. With the full k-points, and relaxed only where that promised a gain, the best other state lies 0.1 meV per Gd lower. That is so slight that parallel spins are shown by convention. The gap depends on the order: in r²SCAN and on the same k-points, another state, with opposed spins and no net moment, has a gap that is 0.10 eV wider."]}}